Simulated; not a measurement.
{"material": "Cmc2₁ Rb₂S₃(100) on I4₁/amd TiO₂(101)", "family": "junctions of semiconductors and insulators", "design": {"substrate": "TiO2 I4_1/amd", "film": "Rb2S3", "fit": 1}, "method": "One abrupt interface between two stoichiometric slabs in vacuum, at 0 K, with the film strained to the substrate. Indices are on the axes of each space group's standard setting. Each crystal was relaxed beforehand in r²SCAN+rVV10 in VASP. The learned potential PET-MAD ranked its faces and endings, and with D3 chose the arrangement, and but for magnetic metals and some other magnets set the film's thinning and inner displacements and each slab's far face, which DFT holds as they are. r²SCAN+rVV10 in our DFT code (PAW, 480 eV, dipole correction) relaxed up to 6 Å on each side of the interface, and the same atoms of each slab alone, for up to three pairs of endings. The values are those of the pair with the highest work of separation less the cost of its two cuts, which is the potential's less what the bare slabs gain in DFT. Band edges are those of the unstrained bulk crystals in HSE06, plus any spin–orbit shift from r²SCAN in VASP, lined up by the atoms' potentials in each slab's middle, and followed to the interface along any field there.", "check_against_measurements": {"summary": "The valence offsets were compared with published measurements on 103 pairs, whatever face was measured, and the conduction offsets on 40, many of them derived from measured gaps. They were 0.91 and 0.93 eV off (root mean square). Half of the valence offsets were within 0.38 eV, but 19 missed by over 1 eV, and the worst by 3.9 eV. Sorted afterwards, those with a face that is said to be made neutral by a partly filled plane, or with a warning of a field, did no better than predicting no change, and those with a gap of over 6 eV were about 1.2 eV off. The work and the dipole are unchecked. About a fifth of the library was added after this comparison: most of its magnets, ordered alloys and semimetals, every crystal of over 24 atoms, and those with Pr, Nd or a noble gas.", "properties": {"valence offset": {"bar": "missed, with a mean error in a change of 0.92 eV, against a bar of 0.35 and 1.76 for predicting no change", "least_change_taken_as_resolved": "0.95 eV"}, "conduction offset": {"bar": "missed, with a mean error in a change of 0.70 eV, against a bar of 0.35 and 1.42 for predicting no change", "least_change_taken_as_resolved": "0.95 eV"}}}, "known_limit": "Our DFT code often warns that a k-mesh, which is shifted off Γ, lacks the crystal's symmetry. For 107 bulk crystals with that warning, the HSE06 gaps were within 0.1 eV of VASP's. Its effect on the slabs is untested.", "warnings": ["Nothing tests how far the two crystals would react in time, or whether this interface could be grown. Other faces, endings or oxygen contents can give very different values."], "caution": "Some of these results are doubtful; see the notes after them.", "substrate": {"formula": "TiO2", "space_group": "I4_1/amd", "lattice_lengths_A": [3.785, 3.785, 9.516], "face": "(101)", "cells_in_the_ending": 1, "outer_planes_before_relaxing": "O, TiO at 0.8 Å, TiO at 1.5 Å, O at 2.3 Å", "on_the_relaxed_bare_face": "each element's outermost atom lies at a depth of 0.0 Å for O and 0.8 Å for Ti", "hse06_gap_eV": 3.59, "r2scan_rvv10_gap_without_spin_orbit_coupling_eV": 2.48, "spin_orbit_coupling_included": false, "bare_ionisation_energy_eV": 8.53, "bare_electron_affinity_eV": 4.94}, "film": {"formula": "Rb2S3", "space_group": "Cmc2_1", "lattice_lengths_A": [7.463, 10.368, 7.638], "face": "(100)", "cells_in_the_ending": 1, "outer_planes_before_relaxing": "S₂, Rb₄S₂ at 1.7 Å", "on_the_relaxed_bare_face": "each element's outermost atom lies at a depth of 0.0 Å for S and 1.3 Å for Rb", "note": "The lattice lengths are the unstrained crystal's, and the bare levels the strained film's.", "hse06_gap_eV": 2.4, "r2scan_rvv10_gap_without_spin_orbit_coupling_eV": 1.59, "spin_orbit_coupling_included": true, "bare_ionisation_energy_eV": 5.26, "bare_electron_affinity_eV": 2.87}, "fit": "1 cell of Rb₂S₃(100) on 4 of TiO₂(101), with [001] along [010], in 77.5 Å² and 194 atoms; the film is strained by −0.9% and −1.2% in the plane and +1.1% along its normal", "values": {"valence_offset_eV": 2.99, "conduction_offset_eV": 1.8, "work_of_separation_J_per_m2": 0.61, "shortest_distance_across_A": 2.46, "interface_dipole_eV": -0.27, "alignment": "staggered (type II), with the lower conduction edge in TiO₂ and the higher valence edge in Rb₂S₃"}, "standard_errors": {"valence_offset_eV": 0.2, "conduction_offset_eV": 0.2, "interface_dipole_eV": 0.2}, "definitions": {"valence_offset_eV": "The film's valence edge less the substrate's.", "conduction_offset_eV": "The film's conduction edge less the substrate's.", "work_of_separation_J_per_m2": "The energy to part the interface into two relaxed slabs, with the film still strained.", "shortest_distance_across_A": "The shortest distance between an atom of the substrate and one of the film.", "interface_dipole_eV": "How far joining raises the film's levels against the substrate's, from where a common vacuum level puts them.", "standard_errors": "Rough allowances for tied endings, a field in a slab, charge in r²SCAN's bands or a semimetal's gap on the k-mesh. They aren't statistical, and leave out the method's own error."}, "search": ["the learned potential PET-MAD, with D3's dispersion, relaxed 32 placings, and has a work of separation of 0.68 J/m² for this one", "TiO₂ ends, before relaxing and in one cell of its face, in O, TiO at 0.8 Å, TiO at 1.5 Å, O at 2.3 Å", "Rb₂S₃ ends, before relaxing and in one cell of its face, in S₂, Rb₄S₂ at 1.7 Å"], "other_endings": [], "bonding": "shortest distance across 2.46 Å (S–Ti, the film's atom first); contacts within 1.17 times their covalent radii and 0.7 Å of both atoms' shortest: S–Ti 2.6 per nm² at 2.46–2.58 Å, Rb–O 11.6 per nm² at 2.87–3.34 Å", "structure": {"cell_A": [[-7.571, 0.0, 0.0], [0.0, -10.242, 0.0], [0.0, 0.0, 53.76]], "symbols": "O Ti O O Ti O O Ti O O Ti O O Ti O O Ti O O Ti O O Ti O O Ti O O Ti O O Ti O O Ti O O Ti O O Ti O O Ti O O Ti O O Ti O O Ti O O Ti O O Ti O O Ti O O Ti O O Ti O O Ti O O Ti O O Ti O O Ti O O Ti O O Ti O O Ti O O Ti O O Ti O O Ti O O Ti O O Ti O O Ti O O Ti O O Ti O O Ti O O Ti O O Ti O O Ti O O Ti O O Ti O O Ti O O Ti O O Ti O O Ti O S S Rb Rb Rb Rb S S S S S S Rb Rb Rb Rb S S S S S S Rb Rb Rb Rb S S S S S S Rb Rb Rb Rb S S S S S S Rb Rb Rb Rb S S S S", "substrate_atoms": 144, "positions_from_the_learned_potential_A": [[-5.68, -4.17, 7.28], [-5.68, -2.56, 8.14], [-3.79, -2.06, 7.92], [-5.68, -0.61, 8.69], [-3.79, -0.23, 8.71], [-5.68, -3.5, 9.65], [-3.79, -0.62, 10.75], [-5.67, -3.98, 11.54], [-3.79, -3.58, 11.67], [-5.68, -2.1, 12.22], [-3.79, -1.74, 12.37], [-5.68, -5.01, 13.1], [-3.79, -2.07, 14.27], [-3.79, -0.22, 15.01], [-3.79, -4.98, 15.15], [-5.68, -3.5, 15.74], [-3.79, -3.13, 15.89], [-3.79, -1.29, 16.62], [-3.79, -3.47, 17.79], [-3.79, -1.62, 18.52], [-5.68, -1.26, 18.67], [-5.68, -4.9, 19.26], [-3.79, -4.53, 19.4], [-3.79, -2.69, 20.14], [-3.79, -4.87, 21.31], [-3.79, -3.02, 22.04], [-5.67, -2.66, 22.16], [-3.78, -1.18, 22.77], [-5.68, -0.81, 22.81], [-3.82, -4.14, 23.66], [-5.71, -1.25, 24.72], [-3.73, -4.52, 25.6], [-5.66, -4.18, 25.75], [-3.79, -2.68, 26.41], [-5.66, -2.19, 26.2], [-5.64, -0.64, 27.13], [-1.9, -4.17, 7.28], [-1.9, -2.56, 8.14], [-0.0, -2.06, 7.92], [-1.9, -0.61, 8.69], [-0.01, -0.23, 8.71], [-1.89, -3.5, 9.65], [-0.0, -0.62, 10.75], [-1.89, -3.98, 11.54], [-7.57, -3.58, 11.67], [-1.89, -2.1, 12.22], [-0.0, -1.74, 12.37], [-1.89, -5.01, 13.1], [-0.0, -2.07, 14.27], [-0.0, -0.22, 15.01], [-0.0, -4.98, 15.15], [-1.89, -3.5, 15.74], [-0.0, -3.13, 15.89], [-0.0, -1.29, 16.62], [-0.0, -3.47, 17.79], [-0.0, -1.62, 18.52], [-1.89, -1.26, 18.67], [-1.89, -4.9, 19.26], [-0.0, -4.53, 19.4], [-0.0, -2.69, 20.14], [-0.0, -4.87, 21.31], [-0.0, -3.02, 22.04], [-1.89, -2.69, 22.21], [-0.0, -1.18, 22.75], [-1.89, -0.78, 22.91], [-7.5, -4.14, 23.67], [-1.87, -1.24, 24.85], [-7.55, -4.51, 25.63], [-1.86, -4.1, 25.64], [-7.52, -2.72, 26.54], [-1.86, -2.24, 26.45], [-1.86, -0.54, 27.22], [-3.79, -9.29, 7.28], [-3.79, -7.68, 8.14], [-1.89, -7.18, 7.92], [-3.79, -5.73, 8.69], [-1.9, -5.35, 8.71], [-3.79, -8.62, 9.65], [-1.89, -5.74, 10.75], [-3.78, -9.1, 11.54], [-1.89, -8.7, 11.67], [-3.79, -7.22, 12.22], [-1.89, -6.86, 12.37], [-3.79, -10.13, 13.1], [-1.89, -7.19, 14.27], [-1.89, -5.34, 15.01], [-1.89, -10.1, 15.15], [-3.79, -8.62, 15.74], [-1.89, -8.26, 15.89], [-1.89, -6.41, 16.62], [-1.89, -8.59, 17.79], [-1.89, -6.74, 18.52], [-3.79, -6.38, 18.67], [-3.79, -10.02, 19.26], [-1.89, -9.65, 19.4], [-1.89, -7.81, 20.14], [-1.89, -9.99, 21.31], [-1.89, -8.14, 22.04], [-3.79, -7.81, 22.2], [-1.9, -6.29, 22.68], [-3.78, -5.92, 22.87], [-1.88, -9.25, 23.7], [-3.69, -6.37, 24.77], [-1.9, -9.7, 25.7], [-3.77, -9.29, 25.78], [-1.88, -7.82, 26.59], [-3.77, -7.31, 26.36], [-3.69, -5.63, 27.11], [-0.0, -9.29, 7.28], [-0.0, -7.68, 8.14], [-5.68, -7.18, 7.92], [-0.0, -5.73, 8.69], [-5.69, -5.35, 8.71], [-0.0, -8.62, 9.65], [-5.68, -5.74, 10.75], [-7.57, -9.1, 11.54], [-5.68, -8.7, 11.67], [-0.0, -7.22, 12.22], [-5.68, -6.86, 12.37], [-0.0, -10.13, 13.1], [-5.68, -7.19, 14.27], [-5.68, -5.34, 15.01], [-5.68, -10.1, 15.15], [-0.0, -8.62, 15.74], [-5.68, -8.26, 15.89], [-5.68, -6.41, 16.62], [-5.68, -8.59, 17.79], [-5.68, -6.74, 18.52], [-0.0, -6.38, 18.67], [-0.0, -10.02, 19.26], [-5.68, -9.65, 19.4], [-5.68, -7.81, 20.14], [-5.68, -9.99, 21.31], [-5.68, -8.14, 22.04], [-7.57, -7.8, 22.19], [-5.68, -6.32, 22.79], [-7.57, -5.91, 22.82], [-5.68, -9.27, 23.67], [-0.18, -6.35, 24.72], [-5.66, -9.62, 25.58], [-7.57, -9.3, 25.82], [-5.7, -7.73, 26.08], [-0.02, -7.32, 26.18], [-7.52, -5.74, 27.11], [-5.73, -7.59, 46.47], [-1.95, -3.29, 46.48], [-3.2, -0.95, 44.62], [-6.99, -9.94, 44.64], [-4.92, -4.53, 45.17], [-1.14, -6.36, 45.17], [-0.8, -3.14, 44.77], [-4.59, -7.75, 44.76], [-1.97, -3.79, 43.15], [-5.75, -7.09, 43.15], [-5.71, -2.09, 42.78], [-1.93, -8.79, 42.78], [-3.12, -6.16, 41.09], [-6.91, -4.73, 41.09], [-4.85, -9.48, 41.09], [-1.06, -1.4, 41.09], [-0.74, -8.45, 41.09], [-4.53, -2.44, 41.09], [-1.91, -8.89, 39.42], [-5.7, -1.99, 39.42], [-5.7, -7.11, 38.99], [-1.91, -3.78, 38.99], [-3.12, -1.04, 37.32], [-6.91, -9.85, 37.31], [-4.85, -4.36, 37.31], [-1.06, -6.52, 37.32], [-0.74, -3.33, 37.32], [-4.53, -7.56, 37.31], [-1.91, -3.77, 35.65], [-5.7, -7.11, 35.64], [-5.7, -1.99, 35.21], [-1.91, -8.9, 35.21], [-3.2, -6.2, 33.53], [-6.87, -4.71, 33.67], [-4.91, -9.49, 33.39], [-1.07, -1.37, 33.45], [-0.69, -8.42, 33.59], [-4.52, -2.46, 33.54], [-1.83, -8.81, 31.9], [-5.67, -2.12, 31.84], [-6.12, -7.01, 31.52], [-1.82, -3.98, 31.76], [-3.67, -0.5, 29.47], [-7.43, -10.24, 29.27], [-5.45, -4.71, 29.2], [-1.53, -6.33, 29.42], [-0.88, -3.14, 30.15], [-4.44, -7.57, 30.49], [-2.36, -3.26, 28.7], [-5.09, -7.96, 28.56]], "relaxed_positions_A": [[-5.68, -4.17, 7.28], [-5.68, -2.56, 8.14], [-3.79, -2.06, 7.92], [-5.68, -0.61, 8.69], [-3.79, -0.23, 8.71], [-5.68, -3.5, 9.65], [-3.79, -0.62, 10.75], [-5.67, -3.98, 11.54], [-3.79, -3.58, 11.67], [-5.68, -2.1, 12.22], [-3.79, -1.74, 12.37], [-5.68, -5.01, 13.1], [-3.79, -2.07, 14.27], [-3.79, -0.22, 15.01], [-3.79, -4.98, 15.15], [-5.68, -3.5, 15.74], [-3.79, -3.13, 15.89], [-3.79, -1.29, 16.62], [-3.79, -3.47, 17.79], [-3.79, -1.62, 18.52], [-5.68, -1.26, 18.67], [-5.68, -4.9, 19.26], [-3.79, -4.53, 19.4], [-3.79, -2.69, 20.14], [-3.79, -4.87, 21.31], [-3.79, -3.02, 22.04], [-5.68, -2.65, 22.15], [-3.78, -1.18, 22.77], [-5.67, -0.8, 22.84], [-3.81, -4.12, 23.65], [-5.71, -1.23, 24.73], [-3.74, -4.5, 25.61], [-5.67, -4.16, 25.74], [-3.8, -2.67, 26.42], [-5.66, -2.18, 26.23], [-5.66, -0.62, 27.14], [-1.9, -4.17, 7.28], [-1.9, -2.56, 8.14], [-0.0, -2.06, 7.92], [-1.9, -0.61, 8.69], [-0.01, -0.23, 8.71], [-1.89, -3.5, 9.65], [-0.0, -0.62, 10.75], [-1.89, -3.98, 11.54], [-7.57, -3.58, 11.67], [-1.89, -2.1, 12.22], [0.0, -1.74, 12.37], [-1.89, -5.01, 13.1], [0.0, -2.07, 14.27], [0.0, -0.22, 15.01], [0.0, -4.98, 15.15], [-1.89, -3.5, 15.74], [0.0, -3.13, 15.89], [0.0, -1.29, 16.62], [0.0, -3.47, 17.79], [0.0, -1.62, 18.52], [-1.89, -1.26, 18.67], [-1.89, -4.9, 19.26], [0.0, -4.53, 19.4], [0.0, -2.69, 20.14], [0.0, -4.87, 21.31], [0.0, -3.02, 22.04], [-1.89, -2.68, 22.21], [-0.0, -1.19, 22.76], [-1.89, -0.78, 22.95], [-7.5, -4.13, 23.66], [-1.89, -1.22, 24.86], [-7.57, -4.49, 25.64], [-1.86, -4.07, 25.63], [-7.53, -2.71, 26.55], [-1.86, -2.23, 26.5], [-1.84, -0.51, 27.24], [-3.79, -9.29, 7.28], [-3.79, -7.68, 8.14], [-1.89, -7.18, 7.92], [-3.79, -5.73, 8.69], [-1.9, -5.35, 8.71], [-3.79, -8.62, 9.65], [-1.89, -5.74, 10.75], [-3.78, -9.1, 11.54], [-1.89, -8.7, 11.67], [-3.79, -7.22, 12.22], [-1.89, -6.86, 12.37], [-3.79, -10.13, 13.1], [-1.89, -7.19, 14.27], [-1.89, -5.34, 15.01], [-1.89, -10.1, 15.15], [-3.79, -8.62, 15.74], [-1.89, -8.26, 15.89], [-1.89, -6.41, 16.62], [-1.89, -8.59, 17.79], [-1.89, -6.74, 18.52], [-3.79, -6.38, 18.67], [-3.79, -10.02, 19.26], [-1.89, -9.65, 19.4], [-1.89, -7.81, 20.14], [-1.89, -9.99, 21.31], [-1.89, -8.14, 22.04], [-3.79, -7.8, 22.19], [-1.9, -6.29, 22.69], [-3.78, -5.92, 22.9], [-1.87, -9.24, 23.69], [-3.71, -6.35, 24.79], [-1.91, -9.68, 25.71], [-3.78, -9.28, 25.78], [-1.9, -7.81, 26.6], [-3.78, -7.27, 26.41], [-3.68, -5.59, 27.12], [-0.0, -9.29, 7.28], [-0.0, -7.68, 8.14], [-5.68, -7.18, 7.92], [-0.0, -5.73, 8.69], [-5.69, -5.35, 8.71], [-0.0, -8.62, 9.65], [-5.68, -5.74, 10.75], [-7.57, -9.1, 11.54], [-5.68, -8.7, 11.67], [0.0, -7.22, 12.22], [-5.68, -6.86, 12.37], [0.0, -10.13, 13.1], [-5.68, -7.19, 14.27], [-5.68, -5.34, 15.01], [-5.68, -10.1, 15.15], [0.0, -8.62, 15.74], [-5.68, -8.26, 15.89], [-5.68, -6.41, 16.62], [-5.68, -8.59, 17.79], [-5.68, -6.74, 18.52], [0.0, -6.38, 18.67], [0.0, -10.02, 19.26], [-5.68, -9.65, 19.4], [-5.68, -7.81, 20.14], [-5.68, -9.99, 21.31], [-5.68, -8.14, 22.04], [-7.57, -7.79, 22.17], [-5.68, -6.32, 22.79], [-7.57, -5.91, 22.84], [-5.69, -9.27, 23.66], [-0.19, -6.34, 24.73], [-5.66, -9.6, 25.6], [-7.57, -9.28, 25.83], [-5.7, -7.71, 26.03], [-0.02, -7.3, 26.19], [-7.52, -5.71, 27.11], [-5.72, -7.57, 46.43], [-1.95, -3.26, 46.44], [-3.19, -0.93, 44.59], [-6.98, -9.92, 44.6], [-4.92, -4.51, 45.13], [-1.13, -6.34, 45.13], [-0.8, -3.12, 44.73], [-4.58, -7.73, 44.72], [-1.96, -3.77, 43.12], [-5.75, -7.07, 43.12], [-5.7, -2.07, 42.74], [-1.92, -8.76, 42.75], [-3.11, -6.14, 41.05], [-6.9, -4.7, 41.05], [-4.84, -9.46, 41.05], [-1.05, -1.38, 41.05], [-0.73, -8.43, 41.05], [-4.52, -2.41, 41.05], [-1.9, -8.87, 39.38], [-5.69, -1.97, 39.38], [-5.69, -7.09, 38.95], [-1.91, -3.75, 38.95], [-3.11, -1.01, 37.28], [-6.9, -9.83, 37.28], [-4.84, -4.34, 37.28], [-1.05, -6.5, 37.28], [-0.73, -3.3, 37.28], [-4.52, -7.53, 37.28], [-1.9, -3.75, 35.61], [-5.69, -7.09, 35.61], [-5.69, -1.96, 35.18], [-1.91, -8.87, 35.18], [-3.17, -6.17, 33.58], [-6.87, -4.69, 33.69], [-4.89, -9.47, 33.41], [-1.06, -1.36, 33.46], [-0.67, -8.41, 33.56], [-4.52, -2.44, 33.49], [-1.85, -8.79, 31.87], [-5.7, -2.08, 31.79], [-6.05, -6.95, 31.51], [-1.81, -3.97, 31.74], [-3.64, -0.47, 29.53], [-7.41, -10.21, 29.35], [-5.41, -4.63, 29.22], [-1.43, -6.31, 29.49], [-0.87, -3.1, 30.14], [-4.4, -7.54, 30.43], [-2.35, -3.25, 28.69], [-5.11, -7.93, 28.52]], "largest_force_eV_per_A": 0.016}, "notes_on_the_results": {"warnings": ["The slab of TiO₂ carries a field, by which its levels are put 0.13 eV lower at the interface than in its middle. The values are less sure for that.", "The slab of Rb₂S₃ carries a field, by which its levels are put 0.20 eV higher at the interface than in its middle. The values are less sure for that.", "In r²SCAN's narrower gaps the two crystals' bands overlap, so charge that passes between them may make the offsets too small."]}, "run_times": ["structure search with the learned potential PET-MAD and D3 (194 atoms): 528 s on 16 vCPUs (AMD EPYC).", "r²SCAN+rVV10 potentials and edges of a bulk crystal in our DFT code, 2 runs (6 to 10 atoms): 7 to 9 s each on 16 vCPUs (AMD EPYC, Intel Xeon).", "HSE06 band edges of a bulk crystal in our DFT code, 2 runs (6 to 10 atoms): 8 to 13 s each on 16 vCPUs (AMD EPYC).", "r²SCAN+rVV10 relaxation of a slab in our DFT code, 3 runs (50 to 194 atoms): 30 to 322 s each on 16 vCPUs (AMD EPYC).", "r²SCAN+rVV10 single point of a slab in our DFT code, 3 runs (50 to 194 atoms): 18 to 211 s each on 16 vCPUs (AMD EPYC)."]}